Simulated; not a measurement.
{"material": "Fm-3m NdTe(100) on I-42d AgAlTe₂(110)", "family": "metals on semiconductors and insulators", "design": {"substrate": "AgAlTe2", "film": "NdTe", "fit": 1}, "method": "One abrupt interface between two stoichiometric slabs in vacuum, at 0 K, with the film strained to the substrate. Indices are on the axes of each space group's standard setting. Each crystal was relaxed beforehand in r²SCAN+rVV10 in VASP. The learned potential PET-MAD ranked its faces and endings, and with D3 chose the arrangement, and but for magnetic metals and some other magnets set the film's thinning and inner displacements and each slab's far face, which DFT holds as they are. r²SCAN+rVV10 in our DFT code (PAW, 480 eV, dipole correction) relaxed up to 6 Å on each side of the interface, and the same atoms of each slab alone, for up to three pairs of endings. The values are those of the pair with the highest work of separation less the cost of its two cuts, which is the potential's less what the bare slabs gain in DFT. Band edges are those of the unstrained bulk crystals in HSE06, plus any spin–orbit shift from r²SCAN in VASP, lined up by the atoms' potentials in each slab's middle, and followed to the interface along any field there.", "check_against_measurements": {"summary": "The barriers were compared with published measurements on 249 pairs, whatever face was measured and with a pair's two barriers related by its measured gap, and were 0.45 eV off for electrons and 0.53 for holes (root mean square), with the largest misses on wide gaps. Their differences between two substrates under one metal beat predicting none, though for electrons only narrowly without the gaps of over 5 eV, but those between two metals on one substrate didn't: they were 0.44 eV off against 0.38, though 70% of those measured at 0.2 eV or more had the right sign. The works were compared with those of 62 pairs, mostly from liquid drops on ceramics or glass and then raised by 28% (the median by which the solid metals' calculated surface energies exceed their liquids' measured surface tensions), and were 0.76 J/m² too high on average, most of all on nitrides, SiC and diamond, and their differences were worse than predicting none (1.04 against 0.54 J/m²). The dipole is unchecked. Where two metals' barriers were calculated to differ by 0.65 eV or more, the measured difference was typically a third of that, so a ranking of metals is the calculation's, and may not hold in real contacts. The 25 electron barriers that were calculated at 0.6 eV or less, with 1.5 eV or more for holes, were 0.5 eV too low on average. About a fifth of the library was added after this comparison: most of its magnets, ordered alloys and semimetals, every crystal of over 24 atoms, and those with Pr, Nd or a noble gas. Eleven electron barriers with those metals, seven of them Cr's, were then 0.77 eV off, or 0.43 without Cr on BN, which was 2.2 eV too low. Three more were stopped unfinished.", "properties": {"electron barrier": {"bar": "missed, with an error in a change of substrate of 0.63 eV, against a bar of 0.40 and 1.31 for predicting no change", "least_change_taken_as_resolved": "0.65 eV"}, "hole barrier": {"bar": "missed, with an error in a change of substrate of 0.80 eV, against a bar of 0.40 and 1.71 for predicting no change", "least_change_taken_as_resolved": "0.8 eV"}}, "failed": {"a barrier's change between two metals on one substrate": "an error of 0.44 eV, against a bar of 0.40 and 0.38 for predicting no change", "work of separation": "an error in a change of 1.04 J/m², against a bar of 0.45 and 0.54 for predicting no change"}}, "known_limit": "Against measurements of liquid metals on crystals with a gap, this method's works of separation did worse than predicting no change. They are those of ideal, clean faces, and can be many times the measured ones, above all on diamond, SiC and nitrides. Our DFT code often warns that a k-mesh, which is shifted off Γ, lacks the crystal's symmetry. For 107 bulk crystals with that warning, the HSE06 gaps were within 0.1 eV of VASP's. Its effect on the slabs is untested.", "warnings": ["The 4f electrons of Nd are held in the core, as for a trivalent atom, by pslibrary's PAW files with an added f projector that was set by agreement with VASP.", "Nothing tests how far the two crystals would react in time, or whether this interface could be grown. Other faces, endings or oxygen contents can give very different values."], "substrate": {"formula": "AgAlTe2", "space_group": "I-42d", "lattice_lengths_A": [6.338, 6.338, 12.03], "face": "(110)", "cells_in_the_ending": 1, "outer_planes_before_relaxing": "AgAlTe₂, AgAlTe₂ at 2.3 Å", "on_the_relaxed_bare_face": "each element's outermost atom lies at a depth of 0.0 Å for Te, 1.2 Å for Al and 1.3 Å for Ag", "hse06_gap_eV": 1.96, "r2scan_rvv10_gap_without_spin_orbit_coupling_eV": 1.71, "spin_orbit_coupling_included": true, "bare_ionisation_energy_eV": 5.51, "bare_electron_affinity_eV": 3.55}, "film": {"formula": "NdTe", "space_group": "Fm-3m", "lattice_lengths_A": [6.339, 6.339, 6.339], "face": "(100)", "cells_in_the_ending": 1, "outer_planes_before_relaxing": "NdTe, NdTe at 3.2 Å", "on_the_relaxed_bare_face": "each element's outermost atom lies at a depth of 0.0 Å for Te and 0.5 Å for Nd", "note": "The lattice lengths are the unstrained crystal's, and the bare levels the strained film's.", "bare_work_function_eV": 3.06}, "fit": "8 cells of NdTe(100) on 3 of AgAlTe₂(110), with [01-1] along [1-10], in 161.7 Å² and 172 atoms; the film is strained by +0.7% and +0.0% in the plane and +0.2% along its normal", "values": {"electron_barrier_eV": 0.67, "hole_barrier_eV": 1.29, "work_of_separation_J_per_m2": 0.74, "shortest_distance_across_A": 2.79, "interface_dipole_eV": -1.16}, "standard_errors": {}, "definitions": {"electron_barrier_eV": "The substrate's conduction edge less the Fermi level.", "hole_barrier_eV": "The Fermi level less the substrate's valence edge.", "work_of_separation_J_per_m2": "The energy to part the interface into two relaxed slabs, with the film still strained.", "shortest_distance_across_A": "The shortest distance between an atom of the substrate and one of the film.", "interface_dipole_eV": "How far joining raises the film's levels against the substrate's, from where a common vacuum level puts them."}, "search": ["the learned potential PET-MAD, with D3's dispersion, relaxed 32 placings, and has a work of separation of 0.78 J/m² for this one", "AgAlTe₂ ends, before relaxing and in one cell of its face, in AgAlTe₂, AgAlTe₂ at 2.3 Å", "NdTe ends, before relaxing and in one cell of its face, in NdTe, NdTe at 3.2 Å", "the potential has no spin, and was given La in place of Nd"], "other_endings": [], "bonding": "shortest distance across 2.79 Å (Te–Al, the film's atom first); contacts within 1.17 times their covalent radii and 0.7 Å of both atoms' shortest: Te–Al 0.6 per nm² at 2.79 Å, Te–Ag 1.2 per nm² at 2.97–3.19 Å, Nd–Te 6.2 per nm² at 3.15–3.66 Å, Nd–Ag 1.9 per nm² at 3.19–3.91 Å, Nd–Al 2.5 per nm² at 3.24–3.33 Å", "structure": {"cell_A": [[5.355, 7.187, 0.0], [-17.148, 7.187, 0.0], [0.0, 0.0, 44.8]], "symbols": "Te Ag Al Te Te Ag Al Te Te Ag Al Te Te Ag Al Te Te Ag Al Te Te Ag Al Te Te Ag Al Te Te Ag Al Te Te Ag Al Te Te Ag Al Te Te Ag Al Te Te Ag Al Te Te Ag Al Te Te Ag Al Te Te Ag Al Te Te Ag Al Te Te Ag Al Te Te Ag Al Te Te Ag Al Te Te Ag Al Te Te Ag Al Te Te Ag Al Te Te Ag Al Te Te Ag Al Te Te Ag Al Te Te Ag Al Te Te Ag Al Te Nd Te Nd Te Nd Te Nd Te Nd Te Nd Te Nd Te Nd Te Nd Te Nd Te Nd Te Nd Te Nd Te Nd Te Nd Te Nd Te Nd Te Nd Te Nd Te Nd Te Nd Te Nd Te Nd Te Nd Te Nd Te Nd Te Nd Te Nd Te Nd Te Nd Te Nd Te Nd Te", "substrate_atoms": 108, "positions_from_the_learned_potential_A": [[-9.45, 10.03, 6.65], [-9.99, 7.69, 7.92], [-7.5, 10.99, 7.92], [-12.38, 6.29, 7.3], [-5.67, 9.89, 9.39], [-10.3, 10.65, 9.2], [-5.91, 7.27, 9.48], [-10.5, 13.48, 9.63], [-12.14, 6.36, 11.62], [-6.97, 10.78, 11.71], [-9.65, 7.19, 11.71], [-9.57, 9.81, 11.8], [-10.64, 13.4, 13.86], [-5.9, 7.19, 13.95], [-10.72, 10.78, 13.95], [-5.71, 9.96, 14.04], [-9.46, 9.96, 16.1], [-9.65, 7.19, 16.19], [-6.97, 10.78, 16.19], [-12.25, 6.22, 16.28], [-5.82, 9.81, 18.34], [-10.72, 10.78, 18.43], [-5.9, 7.19, 18.43], [-10.53, 13.55, 18.52], [-12.16, 6.43, 20.61], [-7.22, 10.91, 20.4], [-9.66, 7.18, 20.64], [-9.68, 9.8, 20.81], [-10.67, 13.36, 22.96], [-5.76, 7.31, 22.72], [-10.75, 10.73, 22.99], [-5.87, 10.05, 22.69], [-9.42, 9.94, 25.17], [-9.69, 7.16, 24.94], [-6.66, 10.44, 25.18], [-12.16, 5.97, 25.34], [0.2, 2.84, 6.65], [-0.34, 0.5, 7.92], [2.14, 3.8, 7.92], [2.62, 6.29, 7.3], [-13.17, 9.89, 9.39], [-0.66, 3.46, 9.2], [-13.41, 7.27, 9.48], [-0.85, 6.29, 9.63], [2.86, 6.36, 11.62], [2.68, 3.59, 11.71], [0.0, 0.0, 11.71], [0.08, 2.62, 11.8], [-0.99, 6.22, 13.86], [-13.4, 7.19, 13.95], [-1.07, 3.59, 13.95], [-13.21, 9.96, 14.04], [0.19, 2.77, 16.1], [0.0, 0.0, 16.19], [2.68, 3.59, 16.19], [2.76, 6.22, 16.28], [-13.32, 9.81, 18.34], [-1.07, 3.59, 18.43], [-13.4, 7.19, 18.43], [-0.89, 6.36, 18.52], [2.88, 6.3, 20.57], [-14.45, 10.69, 20.76], [-11.78, 14.34, 20.71], [0.03, 2.61, 20.84], [-1.03, 6.23, 22.84], [-13.37, 7.01, 23.04], [-1.26, 3.6, 22.91], [-13.2, 9.81, 23.15], [0.11, 2.76, 25.04], [5.14, 7.15, 25.25], [2.56, 3.74, 25.05], [2.52, 6.3, 25.13], [-1.94, 10.03, 6.65], [-2.49, 7.69, 7.92], [-5.36, 3.8, 7.92], [-4.88, 6.29, 7.3], [-3.52, 2.7, 9.39], [-8.16, 3.46, 9.2], [1.59, 7.27, 9.48], [-8.35, 6.29, 9.63], [-4.64, 6.36, 11.62], [-4.82, 3.59, 11.71], [-2.15, 7.19, 11.71], [-2.07, 9.81, 11.8], [-8.5, 6.22, 13.86], [1.6, 7.19, 13.95], [-3.22, 10.78, 13.95], [-3.56, 2.77, 14.04], [-1.96, 9.96, 16.1], [-2.15, 7.19, 16.19], [-4.82, 3.59, 16.19], [-4.74, 6.22, 16.28], [-3.67, 2.62, 18.34], [-8.57, 3.59, 18.43], [1.6, 7.19, 18.43], [-8.39, 6.36, 18.52], [-4.59, 6.28, 20.5], [-4.79, 3.51, 20.69], [-2.15, 7.16, 20.64], [-2.04, 9.77, 20.74], [-8.39, 6.21, 22.72], [1.53, 7.36, 22.71], [-3.39, 10.79, 22.7], [-3.76, 2.89, 23.18], [-2.43, 10.17, 25.1], [-2.81, 7.45, 24.53], [-5.07, 3.69, 25.44], [-5.2, 6.39, 25.29], [-6.71, 4.88, 37.7], [-0.88, 8.92, 38.15], [-0.88, 8.92, 34.79], [-6.71, 4.87, 34.61], [-6.71, 4.86, 31.53], [-0.86, 8.9, 31.34], [-0.88, 9.03, 27.85], [-6.88, 4.94, 28.4], [-4.03, 8.47, 37.7], [-3.56, 5.33, 38.15], [-3.56, 5.32, 34.79], [-4.03, 8.47, 34.61], [-4.03, 8.47, 31.52], [-3.56, 5.31, 31.37], [-3.7, 5.3, 27.95], [-4.06, 8.53, 28.37], [-10.33, 7.57, 37.7], [-9.86, 4.43, 38.15], [-9.86, 4.42, 34.79], [-10.32, 7.57, 34.61], [-10.32, 7.57, 31.52], [-9.86, 4.42, 31.42], [-9.94, 4.4, 27.41], [-10.17, 7.5, 28.36], [-7.65, 11.17, 37.7], [-7.18, 8.02, 38.15], [-7.18, 8.02, 34.79], [-7.65, 11.16, 34.61], [-7.66, 11.16, 31.55], [-7.16, 8.01, 31.42], [-7.12, 8.05, 27.42], [-7.58, 11.06, 28.45], [-13.95, 10.27, 37.7], [-13.47, 7.12, 38.15], [-13.47, 7.12, 34.79], [-13.94, 10.26, 34.61], [-13.94, 10.26, 31.27], [-13.47, 7.12, 31.45], [-13.34, 7.02, 28.18], [-13.88, 10.19, 27.7], [-11.27, 13.86, 37.7], [-10.8, 10.72, 38.15], [-10.8, 10.71, 34.79], [-11.26, 13.86, 34.61], [-11.26, 13.85, 31.36], [-10.8, 10.71, 31.46], [-10.71, 10.65, 28.21], [-11.16, 13.81, 28.03], [-0.42, 5.78, 37.7], [0.06, 2.63, 38.15], [0.06, 2.63, 34.79], [-0.41, 5.77, 34.61], [-0.38, 5.74, 31.43], [0.09, 2.61, 31.51], [0.06, 2.62, 28.3], [-0.48, 5.81, 28.16], [-3.09, 2.18, 37.7], [2.73, 6.23, 38.15], [2.73, 6.22, 34.79], [-3.09, 2.18, 34.61], [-3.04, 2.14, 31.45], [2.75, 6.19, 31.51], [2.78, 6.21, 28.27], [-3.05, 2.15, 28.23]], "relaxed_positions_A": [[-9.45, 10.03, 6.65], [-9.99, 7.69, 7.92], [-7.5, 10.99, 7.92], [-12.38, 6.29, 7.3], [-5.67, 9.89, 9.39], [-10.3, 10.65, 9.2], [-5.91, 7.27, 9.48], [-10.5, 13.48, 9.63], [-12.14, 6.36, 11.62], [-6.97, 10.78, 11.71], [-9.65, 7.19, 11.71], [-9.57, 9.81, 11.8], [-10.64, 13.4, 13.86], [-5.9, 7.19, 13.95], [-10.72, 10.78, 13.95], [-5.71, 9.96, 14.04], [-9.46, 9.96, 16.1], [-9.65, 7.19, 16.19], [-6.97, 10.78, 16.19], [-12.25, 6.22, 16.28], [-5.82, 9.81, 18.34], [-10.72, 10.78, 18.43], [-5.9, 7.19, 18.43], [-10.53, 13.55, 18.52], [-12.18, 6.4, 20.59], [-7.19, 10.88, 20.46], [-9.68, 7.17, 20.65], [-9.69, 9.79, 20.8], [-10.61, 13.33, 22.94], [-5.9, 7.25, 22.65], [-10.72, 10.68, 23.04], [-5.89, 9.98, 22.73], [-9.42, 9.85, 25.2], [-9.25, 6.86, 25.37], [-6.74, 10.55, 25.19], [-12.07, 6.05, 25.33], [0.2, 2.84, 6.65], [-0.34, 0.5, 7.92], [2.14, 3.8, 7.92], [2.62, 6.29, 7.3], [-13.17, 9.89, 9.39], [-0.66, 3.46, 9.2], [-13.41, 7.27, 9.48], [-0.85, 6.29, 9.63], [2.86, 6.36, 11.62], [2.68, 3.59, 11.71], [0.0, 0.0, 11.71], [0.08, 2.62, 11.8], [-0.99, 6.22, 13.86], [-13.4, 7.19, 13.95], [-1.07, 3.59, 13.95], [-13.21, 9.96, 14.04], [0.19, 2.77, 16.1], [0.0, 0.0, 16.19], [2.68, 3.59, 16.19], [2.76, 6.22, 16.28], [-13.32, 9.81, 18.34], [-1.07, 3.59, 18.43], [-13.4, 7.19, 18.43], [-0.89, 6.36, 18.52], [2.87, 6.3, 20.58], [-14.49, 10.68, 20.77], [-11.77, 14.33, 20.74], [-0.01, 2.6, 20.85], [-1.05, 6.24, 22.88], [-13.32, 7.04, 23.05], [-1.26, 3.6, 22.98], [-13.21, 9.84, 23.14], [0.14, 2.73, 25.05], [5.13, 7.1, 25.17], [2.55, 3.79, 25.06], [2.5, 6.34, 25.14], [-1.94, 10.03, 6.65], [-2.49, 7.69, 7.92], [-5.36, 3.8, 7.92], [-4.88, 6.29, 7.3], [-3.52, 2.7, 9.39], [-8.16, 3.46, 9.2], [1.59, 7.27, 9.48], [-8.35, 6.29, 9.63], [-4.64, 6.36, 11.62], [-4.82, 3.59, 11.71], [-2.15, 7.19, 11.71], [-2.07, 9.81, 11.8], [-8.5, 6.22, 13.86], [1.6, 7.19, 13.95], [-3.22, 10.78, 13.95], [-3.56, 2.77, 14.04], [-1.96, 9.96, 16.1], [-2.15, 7.19, 16.19], [-4.82, 3.59, 16.19], [-4.74, 6.22, 16.28], [-3.67, 2.62, 18.34], [-8.57, 3.59, 18.43], [1.6, 7.19, 18.43], [-8.39, 6.36, 18.52], [-4.6, 6.24, 20.49], [-4.79, 3.47, 20.74], [-2.16, 7.15, 20.67], [-2.06, 9.77, 20.74], [-8.49, 6.19, 22.73], [1.52, 7.38, 22.7], [-3.43, 10.77, 22.72], [-3.77, 2.9, 23.25], [-2.43, 10.16, 25.11], [-2.65, 7.39, 24.81], [-5.17, 3.8, 25.43], [-5.18, 6.47, 25.25], [-6.69, 4.91, 37.54], [-0.86, 8.95, 37.99], [-0.86, 8.95, 34.63], [-6.68, 4.9, 34.45], [-6.7, 4.9, 31.43], [-0.83, 8.92, 31.25], [-0.8, 9.12, 27.94], [-6.88, 4.99, 28.37], [-4.01, 8.5, 37.54], [-3.54, 5.36, 37.99], [-3.54, 5.35, 34.63], [-4.01, 8.5, 34.45], [-4.02, 8.5, 31.41], [-3.53, 5.33, 31.25], [-3.73, 5.29, 27.92], [-4.0, 8.53, 28.31], [-10.31, 7.6, 37.54], [-9.83, 4.46, 37.99], [-9.83, 4.45, 34.63], [-10.3, 7.6, 34.45], [-10.27, 7.58, 31.42], [-9.85, 4.44, 31.32], [-9.9, 4.44, 27.34], [-10.17, 7.55, 28.34], [-7.63, 11.2, 37.54], [-7.16, 8.05, 37.99], [-7.16, 8.05, 34.63], [-7.62, 11.19, 34.45], [-7.65, 11.21, 31.45], [-7.14, 8.05, 31.31], [-7.09, 8.08, 27.39], [-7.54, 11.08, 28.41], [-13.92, 10.3, 37.54], [-13.45, 7.16, 37.99], [-13.45, 7.15, 34.63], [-13.92, 10.29, 34.45], [-13.96, 10.33, 30.9], [-13.45, 7.19, 31.36], [-13.28, 7.01, 28.17], [-13.77, 10.15, 27.59], [-11.25, 13.89, 37.54], [-10.77, 10.75, 37.99], [-10.77, 10.74, 34.63], [-11.24, 13.89, 34.45], [-11.24, 13.88, 31.21], [-10.82, 10.73, 31.38], [-10.67, 10.67, 28.22], [-11.13, 13.84, 27.97], [-0.39, 5.81, 37.54], [0.08, 2.66, 37.99], [0.08, 2.66, 34.63], [-0.39, 5.8, 34.45], [-0.35, 5.74, 31.26], [0.12, 2.63, 31.44], [0.18, 2.7, 28.3], [-0.49, 5.87, 28.05], [-3.07, 2.21, 37.54], [2.76, 6.26, 37.99], [2.76, 6.25, 34.63], [-3.07, 2.21, 34.45], [-3.01, 2.17, 31.3], [2.78, 6.22, 31.43], [2.78, 6.13, 28.27], [-2.95, 2.14, 28.15]], "largest_force_eV_per_A": 0.056}, "run_times": ["structure search with the learned potential PET-MAD and D3 (172 atoms): 306 s on 16 vCPUs (AMD EPYC).", "r²SCAN+rVV10 potentials and edges of a bulk crystal in our DFT code (8 atoms): 5 s on 16 vCPUs (AMD EPYC).", "HSE06 band edges of a bulk crystal in our DFT code (8 atoms): 17 s on 16 vCPUs (AMD EPYC).", "r²SCAN+rVV10 relaxation of a slab in our DFT code, 3 runs (64 to 172 atoms): 91 to 1,549 s each on 16 vCPUs (Intel Xeon).", "r²SCAN+rVV10 single point of a slab in our DFT code, 3 runs (64 to 172 atoms): 52 to 548 s each on 16 vCPUs (Intel Xeon)."]}